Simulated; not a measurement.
{"formula": "CsTe2F9", "space_group": "P-1", "property": "Bader charges", "method": {"name": "r²SCAN+rVV10, with Bader's analysis of the density", "program": "our DFT code", "known_error": "In our tests on over 100 crystals, our DFT code's and VASP's mean charges of an element differed by 0.01 e in the median, and by about 0.3 e at most, in perchlorates, where our DFT code's match a calculation with all the electrons."}, "notes": ["A Bader charge is not an oxidation state: in a salt it's usually smaller, and in an alloy it also counts how the atoms share the space.", "Our own script averages the atoms' charges, and gives any maximum of the density on a bond between two like atoms of a non-metal or metalloid to those atoms.", "The values leave out spin–orbit coupling.", "The remaining notes are on the crystal's structure and ground state.", "The gap of a halide in r²SCAN+rVV10 is typically 25 to 35% too narrow, by our tests."], "values": {"mean_charges_e": {"Cs": 0.96, "Te": 2.79, "F": -0.73}, "mean_basin_volumes_Å3": {"Cs": 34.2, "Te": 16.0, "F": 15.3}}, "structure": {"cell": {"a": 4.646, "b": 9.421, "c": 9.831, "alpha": 105.38, "beta": 93.08, "gamma": 96.3}, "sites": [["Cs", "2i", 0.1427, 0.2766, 0.0325], ["Te", "2i", 0.119, 0.3952, 0.6562], ["Te", "2i", 0.3628, 0.957, 0.6842], ["F", "2i", 0.0861, 0.4374, 0.3568], ["F", "2i", 0.1211, 0.9535, 0.8422], ["F", "2i", 0.1702, 0.6212, 0.2183], ["F", "2i", 0.2064, 0.7351, 0.475], ["F", "2i", 0.2143, 0.2166, 0.7176], ["F", "2i", 0.2781, 0.0505, 0.4158], ["F", "2i", 0.3133, 0.5213, 0.8386], ["F", "2i", 0.3871, 0.9121, 0.1674], ["F", "2i", 0.4894, 0.7927, 0.7333]], "relaxed_in": "r²SCAN+rVV10", "starting_structure": "a guess, made by putting other elements into another crystal's structure, and relaxing or resizing it with learned potentials"}, "ground_state": {"method": "r²SCAN+rVV10", "program": "our DFT code", "energy_above_hull_meV_per_atom": 0, "magnetic_order": "none"}, "run_times": {"this_property": ["Our DFT code, r²SCAN+rVV10 single point with Bader charges (24 atoms, 96 k-points): 32 s on 16 vCPUs (Intel Xeon)."]}}